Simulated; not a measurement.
{"property": "wetting of a surface by a metal: the energies of its first pseudomorphic layers", "metal": "Ni", "substrate": "monolayer h-BN", "series": ["Whole layers on monolayer h-BN, by the metal", "Whole layers of Ni, by the substrate"], "slab": "It's one free-standing layer. Its cell has 2 atoms.", "method": "Plane-wave PAW DFT, with a dipole correction, a 19×19 k-mesh and 0.15 eV of Gaussian smearing, from which the energies are extrapolated to none. r²SCAN+rVV10 (cutoff 510 eV) chose the structures. PBEsol (510 eV) and rev-vdW-DF2 (510 eV) relaxed those again wherever they give a value, with no wider search. Each of these has its own lattice constant. In the DFT code each final energy had a search for lower electronic states with collinear spins, which doesn't try every magnetic order. There is no spin–orbit, zero-point or thermal term, and no vibrations were calculated. The free atom is in each method's lowest state, which needn't be the real atom's.", "search": "Each layer has one atom in the face's smallest cell. It was relaxed from several symmetric places on each of the lowest stacks so far. Each method then relaxed the best again from a shifted start with no symmetry, while the other places may be saddles. Structures in which the metal tears the sheet weren't searched for, and can lie lower. The face's smallest cell allows nothing with a longer period, such as a slightly denser or looser layer, a dislocation, a ripple, or an alloy or antiferromagnetic order within a layer, any of which could lie lower. The clean face is unreconstructed too, which favours wetting where the real one reconstructs.", "definitions": "A layer's energy is the best stack's with it less the best without it, for each atom, over the unstrained bulk metal. If the first is negative, a whole layer is lower than large islands on this bare surface, so the metal wets it in equilibrium. If it's positive, this pseudomorphic layer alone doesn't wet.", "known_errors": "This method missed our own mark against measurements. In r²SCAN+rVV10 the first layer's sign gave the observed growth in 29 of 35 pairs, and wrongly said 'wets' in 1 and 'does not wet' in 5, while guessing that metals alone are wetted gets 29. Most of the latter misses are cobalt's. Real growth needn't be in equilibrium, and no nitride or carbide was among those pairs. On twelve of their own faces, metals' layers, which should be zero, were within 0.04 eV of it (about 1% of their cohesive energies). The smallest cell can hold a layer that isn't stable. ", "doubts": ["Some of these results are doubtful; see the notes after them."], "layers'_energies_over_the_bulk_metal_eV": {"layer 1": {"r²SCAN+rVV10": 1.41, "PBEsol": 1.57, "rev-vdW-DF2": 1.38}, "layer 2": {"r²SCAN+rVV10": -0.06, "PBEsol": -0.26, "rev-vdW-DF2": -0.09}, "layer 3": {"r²SCAN+rVV10": -0.01, "PBEsol": 0.03, "rev-vdW-DF2": 0.03}}, "agreement_on_the_sign": {"layer 1": "all 3 methods agree", "layer 2": "all 3 methods agree", "layer 3": "too close to tell, as a value is within 0.04 eV of zero"}, "first_layer's_change_of_the_surface_energy_J_per_m2": {"r²SCAN+rVV10": 4.18, "PBEsol": 4.65, "rev-vdW-DF2": 4.06}, "first_layer's_binding_against_free_atoms_eV": {"r²SCAN+rVV10": 3.44, "PBEsol": 3.89, "rev-vdW-DF2": 3.5}, "free_atom's_unpaired_electrons": {"r²SCAN+rVV10": 2.0, "PBEsol": 2.0, "rev-vdW-DF2": 2.0}, "bulk_metal_cohesive_energy_eV": {"r²SCAN+rVV10": 4.85, "PBEsol": 5.46, "rev-vdW-DF2": 4.88}, "in_r²SCAN+rVV10": {"surface_cell_ang": [[2.5, 0.0], [1.25, 2.165]], "bulk_metal": "fcc, with a = 3.466 Å", "principal_strains_of_the_layers_percent": {"against its own fcc (111)": [2.0, 2.0]}, "clean_slab": {"highest_filled_and_lowest_empty_level_on_the_mesh_from_the_vacuum_eV": [-6.09, -0.84]}, "with 1 layer": {"neighbours_beneath_from_the_first_layer_up": ["1 N at 2.94 Å and 3 B at 3.27 Å, and straight above N at a depth of 2.94 Å"], "top_layer's_other_places_over_this_one_eV": {"1 B at 3.47 Å, 2 N at 3.59 Å, 2 B at 3.80 Å and 1 N at 3.92 Å": 0.04}, "bader_charges_from_the_first_layer_up_e": [0.01], "Hirshfeld_moments_from_the_first_layer_up_muB": [0.95], "top_layer's_d_band_centre_within_-10_to_8_eV_of_the_Fermi_level_eV": -1.84, "work_function_eV": 4.59, "atoms_ang": ["B 0.000 0.000 1.661", "N 1.250 0.722 1.648", "Ni 1.250 0.722 4.591"]}, "with 2 layers": {"neighbours_beneath_from_the_first_layer_up": ["1 N at 2.12 Å and 3 B at 2.48 Å, and straight above N at a depth of 2.12 Å", "3 Ni at 2.43 Å"], "bader_charges_from_the_first_layer_up_e": [0.06, 0.01], "Hirshfeld_moments_from_the_first_layer_up_muB": [0.62, 0.73], "top_layer's_d_band_centre_within_-10_to_8_eV_of_the_Fermi_level_eV": -1.77, "work_function_eV": 5.38, "atoms_ang": ["B 0.000 0.000 2.134", "N 1.250 0.722 2.032", "Ni 1.250 0.722 4.156", "Ni 2.500 1.443 6.109"]}, "with 3 layers": {"neighbours_beneath_from_the_first_layer_up": ["1 N at 2.14 Å and 3 B at 2.50 Å, and straight above N at a depth of 2.14 Å", "3 Ni at 2.45 Å", "3 Ni at 2.44 Å, and straight above B at a depth of 5.98 Å"], "bader_charges_from_the_first_layer_up_e": [0.03, 0.1, -0.06], "Hirshfeld_moments_from_the_first_layer_up_muB": [0.69, 0.9, 0.83], "top_layer's_d_band_centre_within_-10_to_8_eV_of_the_Fermi_level_eV": -1.82, "work_function_eV": 4.86, "atoms_ang": ["B 0.000 0.000 2.109", "N 1.250 0.722 2.010", "Ni 1.250 0.722 4.149", "Ni 2.500 1.443 6.123", "Ni 3.750 2.164 8.089"]}}, "notes_on_the_results": {"doubts": ["The program questioned the state or energy of the free atom in rev-vdW-DF2 (unconfirmed_state).", "With the stack of 1, a layer moved from r²SCAN+rVV10's structure by 0.3 Å in rev-vdW-DF2, so that energy is of another structure, which also affects any that is counted from it."]}, "run_times": ["r²SCAN+rVV10 scan of a sheet's lattice constant in the DFT code (2 atoms): 7 s on 8 vCPUs (AMD EPYC).", "r²SCAN+rVV10 relaxation of a clean slab (2 atoms): 11 s on 16 vCPUs (AMD EPYC).", "r²SCAN+rVV10 relaxation of whole layers, with the search for lower states, in the DFT code, 21 runs (3 to 5 atoms): 71 to 246 s each on 8 vCPUs (AMD EPYC).", "r²SCAN+rVV10 relaxation of whole layers from a shifted start, with no symmetry, in the DFT code, 3 runs (3 to 5 atoms): 28 to 38 s each on 8 vCPUs (AMD EPYC).", "PBEsol scan of a sheet's lattice constant in the DFT code (2 atoms): 7 s on 8 vCPUs (AMD EPYC).", "PBEsol relaxation of a clean slab (2 atoms): 3 s on 16 vCPUs (AMD EPYC).", "PBEsol relaxation of whole layers, with the search for lower states, in the DFT code, 3 runs (3 to 5 atoms): 25 to 43 s each on 8 vCPUs (AMD EPYC).", "PBEsol relaxation of whole layers from a shifted start, with no symmetry, in the DFT code, 3 runs (3 to 5 atoms): 20 to 22 s each on 8 vCPUs (AMD EPYC, Intel Xeon).", "rev-vdW-DF2 scan of a sheet's lattice constant in the DFT code (2 atoms): 8 s on 8 vCPUs (AMD EPYC).", "rev-vdW-DF2 relaxation of a clean slab (2 atoms): 3 s on 16 vCPUs (AMD EPYC).", "rev-vdW-DF2 relaxation of whole layers, with the search for lower states, in the DFT code, 3 runs (3 to 5 atoms): 34 to 44 s each on 8 vCPUs (AMD EPYC).", "rev-vdW-DF2 relaxation of whole layers from a shifted start, with no symmetry, in the DFT code, 3 runs (3 to 5 atoms): 10 to 33 s each on 8 vCPUs (AMD EPYC).", "r²SCAN+rVV10 single point of a clean slab, with the search for lower states, in the DFT code (2 atoms): 10 s on 16 vCPUs (AMD EPYC).", "r²SCAN+rVV10 states of a free atom in the DFT code (1 atoms): 150 s on 8 vCPUs (AMD EPYC).", "r²SCAN+rVV10 relaxation of a bulk metal in the DFT code (1 atoms): 9 s on 8 vCPUs (AMD EPYC).", "PBEsol single point of a clean slab, with the search for lower states, in the DFT code (2 atoms): 9 s on 16 vCPUs (AMD EPYC).", "PBEsol states of a free atom in the DFT code (1 atoms): 27 s on 8 vCPUs (AMD EPYC).", "PBEsol relaxation of a bulk metal in the DFT code (1 atoms): 9 s on 8 vCPUs (AMD EPYC).", "rev-vdW-DF2 single point of a clean slab, with the search for lower states, in the DFT code (2 atoms): 11 s on 16 vCPUs (AMD EPYC).", "rev-vdW-DF2 states of a free atom in the DFT code (1 atoms): 324 s on 8 vCPUs (AMD EPYC).", "rev-vdW-DF2 relaxation of a bulk metal in the DFT code (1 atoms): 10 s on 8 vCPUs (AMD EPYC)."]}